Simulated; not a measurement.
{"material": "Fm-3m Na₂S(110) on I-42m Cu₂CdSnTe₄(001)", "family": "junctions of semiconductors and insulators", "design": {"substrate": "Cu2CdSnTe4", "film": "Na2S", "fit": 1}, "method": "One abrupt interface between two stoichiometric slabs in vacuum, at 0 K, with the film strained to the substrate. Indices are on the axes of each space group's standard setting. Each crystal was relaxed beforehand in r²SCAN+rVV10 in VASP. The learned potential PET-MAD ranked its faces and endings, and with D3 chose the arrangement, and but for magnetic metals and some other magnets set the film's thinning and inner displacements and each slab's far face, which DFT holds as they are. r²SCAN+rVV10 in our DFT code (PAW, 480 eV, dipole correction) relaxed up to 6 Å on each side of the interface, and the same atoms of each slab alone, for up to three pairs of endings. The values are those of the pair with the highest work of separation less the cost of its two cuts, which is the potential's less what the bare slabs gain in DFT. Band edges are those of the unstrained bulk crystals in HSE06, plus any spin–orbit shift from r²SCAN in VASP, lined up by the atoms' potentials in each slab's middle, and followed to the interface along any field there.", "check_against_measurements": {"summary": "The valence offsets were compared with published measurements on 103 pairs, whatever face was measured, and the conduction offsets on 40, many of them derived from measured gaps. They were 0.91 and 0.93 eV off (root mean square). Half of the valence offsets were within 0.38 eV, but 19 missed by over 1 eV, and the worst by 3.9 eV. Sorted afterwards, those with a face that is said to be made neutral by a partly filled plane, or with a warning of a field, did no better than predicting no change, and those with a gap of over 6 eV were about 1.2 eV off. The work and the dipole are unchecked. About a fifth of the library was added after this comparison: most of its magnets, ordered alloys and semimetals, every crystal of over 24 atoms, and those with Pr, Nd or a noble gas.", "properties": {"valence offset": {"bar": "missed, with a mean error in a change of 0.92 eV, against a bar of 0.35 and 1.76 for predicting no change", "least_change_taken_as_resolved": "0.95 eV"}, "conduction offset": {"bar": "missed, with a mean error in a change of 0.70 eV, against a bar of 0.35 and 1.42 for predicting no change", "least_change_taken_as_resolved": "0.95 eV"}}}, "warnings": ["Spin–orbit coupling may close or invert Cu₂CdSnTe₄'s gap, which these edges don't allow for, so they may be out by a few tenths of an eV.", "Nothing tests how far the two crystals would react in time, or whether this interface could be grown. Other faces, endings or oxygen contents can give very different values."], "caution": "Some of these results are doubtful; see the notes after them.", "substrate": {"formula": "Cu2CdSnTe4", "space_group": "I-42m", "lattice_lengths_A": [6.214, 6.214, 12.35], "face": "(001)", "cells_in_the_ending": 1, "outer_planes_before_relaxing": "Cu, Te₂ at 1.3 Å (the cut goes through a plane of Cu₂, and leaves it partly filled, with Cu)", "on_the_relaxed_bare_face": "each element's outermost atom lies at a depth of 0.0 Å for Te, 0.0 Å for Cu, 1.7 Å for Cd and 1.8 Å for Sn", "hse06_gap_eV": 0.51, "r2scan_rvv10_gap_without_spin_orbit_coupling_eV": 0.17, "spin_orbit_coupling_included": true, "bare_ionisation_energy_eV": 4.88, "bare_electron_affinity_eV": 4.36}, "film": {"formula": "Na2S", "space_group": "Fm-3m", "lattice_lengths_A": [6.476, 6.476, 6.476], "face": "(110)", "cells_in_the_ending": 1, "outer_planes_before_relaxing": "Na₂S, Na₂S at 2.3 Å", "on_the_relaxed_bare_face": "each element's outermost atom lies at a depth of 0.0 Å for Na and 0.1 Å for S", "note": "The lattice lengths are the unstrained crystal's, and the bare levels the strained film's.", "hse06_gap_eV": 3.59, "r2scan_rvv10_gap_without_spin_orbit_coupling_eV": 3.07, "spin_orbit_coupling_included": false, "bare_ionisation_energy_eV": 5.41, "bare_electron_affinity_eV": 1.83}, "fit": "4 cells of Na₂S(110) on 3 of Cu₂CdSnTe₄(001), with [1-10] along [110], in 115.8 Å² and 192 atoms; the film is strained by +1.8% and −4.0% in the plane and +0.9% along its normal", "values": {"valence_offset_eV": -1.42, "conduction_offset_eV": 1.65, "work_of_separation_J_per_m2": 0.47, "shortest_distance_across_A": 2.22, "interface_dipole_eV": -0.88, "alignment": "straddling (type I), with the lower conduction edge in Cu₂CdSnTe₄ and the higher valence edge in Cu₂CdSnTe₄"}, "standard_errors": {}, "definitions": {"valence_offset_eV": "The film's valence edge less the substrate's.", "conduction_offset_eV": "The film's conduction edge less the substrate's.", "work_of_separation_J_per_m2": "The energy to part the interface into two relaxed slabs, with the film still strained.", "shortest_distance_across_A": "The shortest distance between an atom of the substrate and one of the film.", "interface_dipole_eV": "How far joining raises the film's levels against the substrate's, from where a common vacuum level puts them."}, "search": ["the learned potential PET-MAD, with D3's dispersion, relaxed 32 placings, and has a work of separation of 0.56 J/m² for this one", "Cu₂CdSnTe₄ ends, before relaxing and in one cell of its face, in Cu, Te₂ at 1.3 Å (the cut goes through a plane of Cu₂, and leaves it partly filled, with Cu)", "Na₂S ends, before relaxing and in one cell of its face, in Na₂S, Na₂S at 2.3 Å"], "other_endings": [], "bonding": "shortest distance across 2.22 Å (S–Cu, the film's atom first); contacts within 1.17 times their covalent radii and 0.7 Å of both atoms' shortest: S–Cu 1.7 per nm² at 2.22–2.24 Å, Na–Cu 1.7 per nm² at 2.79–2.81 Å, Na–Te 6.9 per nm² at 3.15–3.46 Å", "structure": {"cell_A": [[6.214, 6.214, 0.0], [-12.427, 6.214, 0.0], [0.0, 0.0, 56.0]], "symbols": "Cu Te Te Cd Sn Te Te Cu Cu Te Te Cd Sn Te Te Cu Cu Te Te Cd Sn Te Te Cu Cu Te Te Cd Sn Te Te Cu Cu Te Te Cd Sn Te Te Cu Cu Te Te Cd Sn Te Te Cu Cu Te Te Cd Sn Te Te Cu Cu Te Te Cd Sn Te Te Cu Cu Te Te Cd Sn Te Te Cu Cu Te Te Cd Sn Te Te Cu Cu Te Te Cd Sn Te Te Cu Cu Te Te Cd Sn Te Te Cu Na Na S Na Na S Na Na S Na Na S Na Na S Na Na S Na Na S Na Na S Na Na S Na Na S Na Na S Na Na S Na Na S Na Na S Na Na S Na Na S Na Na S Na Na S Na Na S Na Na S Na Na S Na Na S Na Na S Na Na S Na Na S Na Na S Na Na S Na Na S Na Na S Na Na S Na Na S Na Na S", "substrate_atoms": 96, "positions_from_the_learned_potential_A": [[-3.1, 6.24, 7.46], [-1.33, 7.89, 7.45], [-4.84, 10.78, 7.45], [-3.11, 9.31, 9.16], [-6.22, 6.21, 9.23], [-4.66, 7.75, 10.97], [-7.77, 4.67, 10.97], [-6.21, 9.32, 12.3], [-3.11, 6.21, 12.3], [-4.65, 10.86, 13.63], [-1.57, 7.78, 13.63], [-6.21, 6.21, 15.38], [-3.11, 9.32, 15.38], [-7.78, 4.65, 17.14], [-4.65, 7.78, 17.14], [-3.11, 6.21, 18.47], [-6.21, 9.32, 18.47], [-1.54, 7.75, 19.81], [-4.67, 10.89, 19.81], [-3.11, 9.32, 21.56], [-6.21, 6.21, 21.56], [-4.67, 7.75, 23.31], [-7.75, 4.67, 23.31], [-6.21, 9.32, 24.65], [-3.11, 6.21, 24.65], [-4.62, 10.83, 25.99], [-1.62, 7.82, 26.01], [-6.34, 6.05, 27.88], [-3.28, 9.2, 27.86], [-7.76, 4.32, 29.65], [-4.94, 7.77, 29.7], [-7.02, 8.98, 30.53], [-9.31, 6.24, 7.46], [-7.54, 7.89, 7.45], [1.37, 4.56, 7.45], [-9.32, 9.31, 9.16], [-6.22, 12.42, 9.23], [-10.88, 7.75, 10.97], [4.66, 4.67, 10.97], [0.0, 3.11, 12.3], [-9.32, 6.21, 12.3], [1.57, 4.65, 13.63], [-7.78, 7.78, 13.63], [0.0, 0.0, 15.38], [3.11, 3.11, 15.38], [4.65, 4.65, 17.14], [1.57, 1.57, 17.14], [-9.32, 6.21, 18.47], [-0.0, 3.11, 18.47], [-7.75, 7.75, 19.81], [1.54, 4.67, 19.81], [3.11, 3.11, 21.56], [0.0, 0.0, 21.56], [1.54, 1.54, 23.31], [4.67, 4.67, 23.31], [0.0, 3.11, 24.65], [-9.32, 6.21, 24.65], [1.57, 4.63, 25.91], [-7.73, 7.72, 26.01], [-12.41, 6.22, 27.69], [-9.35, 9.28, 27.66], [4.46, 4.78, 29.3], [-10.63, 7.58, 29.47], [0.08, 3.1, 29.37], [3.11, 6.24, 7.46], [-1.33, 1.68, 7.45], [-4.84, 4.56, 7.45], [-3.11, 3.1, 9.16], [-0.0, 6.21, 9.23], [1.55, 7.75, 10.97], [-1.56, 4.67, 10.97], [-0.0, 9.32, 12.3], [3.11, 6.21, 12.3], [-4.65, 4.65, 13.63], [-1.57, 1.57, 13.63], [-0.0, 6.21, 15.38], [-3.11, 3.11, 15.38], [-1.57, 4.65, 17.14], [1.57, 7.78, 17.14], [3.11, 6.21, 18.47], [0.0, 9.32, 18.47], [-1.54, 1.54, 19.81], [-4.67, 4.67, 19.81], [-3.11, 3.11, 21.56], [-0.0, 6.21, 21.56], [1.54, 7.75, 23.31], [-1.54, 4.67, 23.31], [-0.0, 9.32, 24.65], [3.11, 6.21, 24.65], [-4.69, 4.69, 25.99], [-1.55, 1.58, 25.94], [0.05, 6.25, 27.64], [-3.11, 3.13, 27.66], [-1.66, 4.81, 29.36], [1.8, 7.63, 29.36], [-0.3, 8.49, 30.51], [-1.5, 8.72, 48.55], [-3.67, 10.89, 48.54], [-4.14, 8.25, 48.49], [-5.28, 9.39, 46.25], [-3.0, 7.11, 46.25], [-11.13, 5.92, 46.34], [-1.41, 8.62, 43.97], [-3.77, 10.99, 43.97], [-4.14, 8.25, 43.97], [-5.29, 9.4, 41.66], [-3.0, 7.1, 41.66], [-11.13, 5.92, 41.66], [-1.41, 8.62, 39.35], [-3.77, 10.99, 39.35], [-4.14, 8.25, 39.35], [-5.29, 9.4, 37.05], [-3.0, 7.1, 37.04], [-11.13, 5.92, 37.04], [-1.47, 8.64, 34.74], [-3.77, 11.04, 34.78], [-4.13, 8.27, 34.74], [-5.14, 9.52, 32.53], [-3.06, 6.95, 32.24], [-11.19, 5.95, 32.59], [3.16, 4.06, 48.55], [0.99, 6.23, 48.54], [0.52, 3.59, 48.49], [-0.62, 4.73, 46.25], [1.66, 2.45, 46.25], [-0.26, 7.47, 46.34], [3.25, 3.96, 43.97], [0.89, 6.33, 43.97], [0.52, 3.59, 43.97], [-0.63, 4.74, 41.66], [1.66, 2.44, 41.66], [-0.26, 7.47, 41.66], [3.25, 3.96, 39.35], [0.89, 6.33, 39.35], [0.52, 3.59, 39.35], [-0.63, 4.74, 37.05], [1.66, 2.44, 37.04], [-0.26, 7.47, 37.04], [3.29, 3.94, 34.75], [0.87, 6.33, 34.72], [0.55, 3.61, 34.68], [-0.77, 4.74, 32.42], [1.75, 2.37, 32.45], [-0.37, 7.5, 32.49], [-4.61, 5.61, 48.55], [-6.78, 7.78, 48.54], [-7.25, 5.15, 48.49], [-8.39, 6.29, 46.25], [-6.11, 4.0, 46.25], [-8.03, 9.03, 46.34], [-4.51, 5.52, 43.97], [-6.88, 7.88, 43.97], [-7.25, 5.14, 43.97], [-8.4, 6.29, 41.66], [-6.1, 4.0, 41.66], [-8.03, 9.03, 41.66], [-4.51, 5.52, 39.35], [-6.88, 7.88, 39.35], [-7.25, 5.14, 39.35], [-8.4, 6.29, 37.05], [-6.1, 4.0, 37.04], [-8.03, 9.03, 37.04], [-4.5, 5.55, 34.82], [-6.83, 7.81, 34.77], [-7.27, 5.14, 34.73], [-8.55, 6.23, 32.2], [-6.0, 4.09, 32.57], [-7.92, 8.89, 32.55], [0.05, 0.95, 48.55], [-2.12, 3.12, 48.54], [3.63, 6.7, 48.49], [2.48, 7.84, 46.25], [4.76, 5.56, 46.25], [-3.37, 4.37, 46.34], [0.15, 0.86, 43.97], [-2.22, 3.22, 43.97], [3.62, 6.7, 43.97], [2.48, 7.85, 41.66], [4.77, 5.55, 41.66], [-3.37, 4.37, 41.66], [0.15, 0.86, 39.35], [-2.22, 3.22, 39.35], [3.62, 6.7, 39.35], [2.48, 7.85, 37.05], [4.77, 5.55, 37.04], [-3.37, 4.37, 37.04], [0.11, 0.87, 34.76], [-2.21, 3.19, 34.8], [3.6, 6.66, 34.68], [2.42, 7.96, 32.41], [4.82, 5.45, 32.39], [-3.39, 4.35, 32.72]], "relaxed_positions_A": [[-3.1, 6.24, 7.46], [-1.33, 7.89, 7.45], [-4.84, 10.78, 7.45], [-3.11, 9.31, 9.16], [-6.22, 6.21, 9.23], [-4.66, 7.75, 10.97], [-7.77, 4.67, 10.97], [-6.21, 9.32, 12.3], [-3.11, 6.21, 12.3], [-4.65, 10.86, 13.63], [-1.57, 7.78, 13.63], [-6.21, 6.21, 15.38], [-3.11, 9.32, 15.38], [-7.78, 4.65, 17.14], [-4.65, 7.78, 17.14], [-3.11, 6.21, 18.47], [-6.21, 9.32, 18.47], [-1.54, 7.75, 19.81], [-4.67, 10.89, 19.81], [-3.11, 9.32, 21.56], [-6.21, 6.21, 21.56], [-4.67, 7.75, 23.31], [-7.75, 4.67, 23.31], [-6.21, 9.32, 24.65], [-3.11, 6.21, 24.65], [-4.63, 10.84, 25.99], [-1.63, 7.82, 26.01], [-6.35, 6.03, 27.88], [-3.29, 9.2, 27.85], [-7.81, 4.34, 29.64], [-4.9, 7.72, 29.68], [-6.96, 8.95, 30.5], [-9.31, 6.24, 7.46], [-7.54, 7.89, 7.45], [1.37, 4.56, 7.45], [-9.32, 9.31, 9.16], [-6.22, 12.42, 9.23], [-10.88, 7.75, 10.97], [4.66, 4.67, 10.97], [0.0, 3.11, 12.3], [-9.32, 6.21, 12.3], [1.57, 4.65, 13.63], [-7.78, 7.78, 13.63], [0.0, 0.0, 15.38], [3.11, 3.11, 15.38], [4.65, 4.65, 17.14], [1.57, 1.57, 17.14], [-9.32, 6.21, 18.47], [0.0, 3.11, 18.47], [-7.75, 7.75, 19.81], [1.54, 4.67, 19.81], [3.11, 3.11, 21.56], [0.0, 0.0, 21.56], [1.54, 1.54, 23.31], [4.67, 4.67, 23.31], [0.0, 3.11, 24.65], [-9.32, 6.21, 24.65], [1.57, 4.63, 25.9], [-7.73, 7.72, 26.01], [-12.42, 6.22, 27.69], [-9.34, 9.29, 27.65], [4.49, 4.77, 29.31], [-10.64, 7.59, 29.46], [0.07, 3.09, 29.42], [3.11, 6.24, 7.46], [-1.33, 1.68, 7.45], [-4.84, 4.56, 7.45], [-3.11, 3.1, 9.16], [-0.0, 6.21, 9.23], [1.55, 7.75, 10.97], [-1.56, 4.67, 10.97], [0.0, 9.32, 12.3], [3.11, 6.21, 12.3], [-4.65, 4.65, 13.63], [-1.57, 1.57, 13.63], [0.0, 6.21, 15.38], [-3.11, 3.11, 15.38], [-1.57, 4.65, 17.14], [1.57, 7.78, 17.14], [3.11, 6.21, 18.47], [0.0, 9.32, 18.47], [-1.54, 1.54, 19.81], [-4.67, 4.67, 19.81], [-3.11, 3.11, 21.56], [0.0, 6.21, 21.56], [1.54, 7.75, 23.31], [-1.54, 4.67, 23.31], [0.0, 9.32, 24.65], [3.11, 6.21, 24.65], [-4.69, 4.69, 25.99], [-1.55, 1.58, 25.93], [0.05, 6.24, 27.63], [-3.11, 3.12, 27.65], [-1.66, 4.81, 29.36], [1.76, 7.66, 29.36], [-0.35, 8.5, 30.49], [-1.5, 8.72, 48.59], [-3.67, 10.89, 48.58], [-4.14, 8.26, 48.53], [-5.28, 9.4, 46.29], [-3.0, 7.11, 46.29], [-11.13, 5.92, 46.38], [-1.4, 8.62, 44.01], [-3.77, 10.99, 44.01], [-4.14, 8.25, 44.01], [-5.29, 9.4, 41.7], [-3.0, 7.11, 41.7], [-11.13, 5.92, 41.7], [-1.4, 8.62, 39.39], [-3.77, 10.99, 39.39], [-4.14, 8.25, 39.39], [-5.29, 9.4, 37.09], [-3.0, 7.11, 37.08], [-11.13, 5.92, 37.08], [-1.46, 8.64, 34.77], [-3.77, 11.04, 34.81], [-4.13, 8.27, 34.75], [-5.14, 9.52, 32.53], [-3.06, 6.96, 32.28], [-11.19, 5.96, 32.6], [3.16, 4.06, 48.59], [0.99, 6.23, 48.58], [0.52, 3.6, 48.53], [-0.62, 4.73, 46.29], [1.66, 2.45, 46.29], [-0.26, 7.48, 46.38], [3.26, 3.96, 44.01], [0.89, 6.33, 44.01], [0.52, 3.59, 44.01], [-0.63, 4.74, 41.7], [1.67, 2.45, 41.7], [-0.26, 7.48, 41.7], [3.26, 3.96, 39.39], [0.89, 6.33, 39.39], [0.52, 3.59, 39.39], [-0.63, 4.74, 37.09], [1.67, 2.45, 37.08], [-0.26, 7.48, 37.08], [3.29, 3.94, 34.78], [0.88, 6.34, 34.75], [0.55, 3.61, 34.69], [-0.76, 4.75, 32.45], [1.76, 2.38, 32.46], [-0.37, 7.5, 32.48], [-4.6, 5.62, 48.59], [-6.77, 7.78, 48.58], [-7.24, 5.15, 48.53], [-8.39, 6.29, 46.29], [-6.11, 4.01, 46.29], [-8.02, 9.03, 46.38], [-4.51, 5.52, 44.01], [-6.88, 7.88, 44.01], [-7.25, 5.15, 44.01], [-8.39, 6.29, 41.7], [-6.1, 4.0, 41.7], [-8.03, 9.03, 41.7], [-4.51, 5.52, 39.39], [-6.88, 7.88, 39.39], [-7.25, 5.15, 39.39], [-8.39, 6.29, 37.09], [-6.1, 4.0, 37.08], [-8.03, 9.03, 37.08], [-4.5, 5.55, 34.85], [-6.83, 7.82, 34.78], [-7.27, 5.14, 34.75], [-8.54, 6.23, 32.25], [-6.0, 4.08, 32.58], [-7.9, 8.89, 32.52], [0.06, 0.96, 48.59], [-2.11, 3.12, 48.58], [3.63, 6.7, 48.53], [2.49, 7.84, 46.29], [4.77, 5.56, 46.29], [-3.36, 4.37, 46.38], [0.15, 0.86, 44.01], [-2.22, 3.22, 44.01], [3.63, 6.7, 44.01], [2.48, 7.85, 41.7], [4.77, 5.55, 41.7], [-3.36, 4.37, 41.7], [0.15, 0.86, 39.39], [-2.22, 3.22, 39.39], [3.63, 6.7, 39.39], [2.48, 7.85, 37.09], [4.77, 5.55, 37.08], [-3.36, 4.37, 37.08], [0.12, 0.87, 34.78], [-2.21, 3.2, 34.82], [3.6, 6.67, 34.68], [2.41, 7.96, 32.42], [4.83, 5.45, 32.4], [-3.39, 4.35, 32.72]], "largest_force_eV_per_A": 0.029}, "notes_on_the_results": {"known_limit": "Our DFT code often warns that a k-mesh, which is shifted off Γ, lacks the crystal's symmetry. For 107 bulk crystals with that warning, the HSE06 gaps were within 0.1 eV of VASP's. Its effect on the slabs is untested. ", "warnings": ["Cu₂CdSnTe₄'s bare levels, and so the dipole, are those of its partly filled plane, and may be far from a real surface's. So may the line-up, where the crystals hardly bond.", "The joined cell has rearranged, moving an atom of Cu in Cu₂CdSnTe₄ by 1.4 Å, and another search could end elsewhere.", "Alone, the slab of Cu₂CdSnTe₄ has rearranged, moving an atom of Cu by 1.3 Å. Its bare levels are that slab's, and the work is measured against it."]}, "run_times": ["structure search with the learned potential PET-MAD and D3 (192 atoms): 287 s on 16 vCPUs (Intel Xeon).", "r²SCAN+rVV10 potentials and edges of a bulk crystal in our DFT code, 2 runs (3 to 8 atoms): 4 to 8 s each on 16 vCPUs (AMD EPYC).", "HSE06 band edges of a bulk crystal in our DFT code, 2 runs (3 to 8 atoms): 6 to 22 s each on 16 vCPUs (AMD EPYC, Intel Xeon).", "r²SCAN+rVV10 relaxation of a slab in our DFT code, 3 runs (96 to 192 atoms): 69 to 1,487 s each on 16 vCPUs (Intel Xeon).", "r²SCAN+rVV10 single point of a slab in our DFT code, 3 runs (96 to 192 atoms): 69 to 1,417 s each on 16 vCPUs (Intel Xeon)."]}